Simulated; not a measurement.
{"material": "P-3m1 HfS₂(0001) on R-3m Ba₃P₂O₈(0001)", "family": "junctions of semiconductors and insulators", "design": {"substrate": "Ba3P2O8", "film": "HfS2", "fit": 1}, "method": "One abrupt interface between two stoichiometric slabs in vacuum, at 0 K, with the film strained to the substrate. Indices are on the axes of each space group's standard setting. Each crystal was relaxed beforehand in r²SCAN+rVV10 in VASP. The learned potential PET-MAD ranked its faces and endings, and with D3 chose the arrangement, and but for magnetic metals and some other magnets set the film's thinning and inner displacements and each slab's far face, which DFT holds as they are. r²SCAN+rVV10 in our DFT code (PAW, 480 eV, dipole correction) relaxed up to 6 Å on each side of the interface, and the same atoms of each slab alone, for up to three pairs of endings. The values are those of the pair with the highest work of separation less the cost of its two cuts, which is the potential's less what the bare slabs gain in DFT. Band edges are those of the unstrained bulk crystals in HSE06, plus any spin–orbit shift from r²SCAN in VASP, lined up by the atoms' potentials in each slab's middle, and followed to the interface along any field there.", "check_against_measurements": {"summary": "The valence offsets were compared with published measurements on 103 pairs, whatever face was measured, and the conduction offsets on 40, many of them derived from measured gaps. They were 0.91 and 0.93 eV off (root mean square). Half of the valence offsets were within 0.38 eV, but 19 missed by over 1 eV, and the worst by 3.9 eV. Sorted afterwards, those with a face that is said to be made neutral by a partly filled plane, or with a warning of a field, did no better than predicting no change, and those with a gap of over 6 eV were about 1.2 eV off. The work and the dipole are unchecked. About a fifth of the library was added after this comparison: most of its magnets, ordered alloys and semimetals, every crystal of over 24 atoms, and those with Pr, Nd or a noble gas.", "properties": {"valence offset": {"bar": "missed, with a mean error in a change of 0.92 eV, against a bar of 0.35 and 1.76 for predicting no change", "least_change_taken_as_resolved": "0.95 eV"}, "conduction offset": {"bar": "missed, with a mean error in a change of 0.70 eV, against a bar of 0.35 and 1.42 for predicting no change", "least_change_taken_as_resolved": "0.95 eV"}}}, "known_limit": "Our DFT code often warns that a k-mesh, which is shifted off Γ, lacks the crystal's symmetry. For 107 bulk crystals with that warning, the HSE06 gaps were within 0.1 eV of VASP's. Its effect on the slabs is untested.", "warnings": ["Nothing tests how far the two crystals would react in time, or whether this interface could be grown. Other faces, endings or oxygen contents can give very different values."], "substrate": {"formula": "Ba3P2O8", "space_group": "R-3m", "lattice_lengths_A": [5.575, 5.575, 20.902], "face": "(0001)", "cells_in_the_ending": 1, "outer_planes_before_relaxing": "Ba, O₃ at 0.5 Å, P at 1.1 Å, BaO₂ at 2.6 Å", "on_the_relaxed_bare_face": "each element's outermost atom lies at a depth of 0.0 Å for Ba, 0.4 Å for O and 0.9 Å for P", "hse06_gap_eV": 7.06, "r2scan_rvv10_gap_without_spin_orbit_coupling_eV": 5.98, "spin_orbit_coupling_included": true, "bare_ionisation_energy_eV": 5.31, "bare_electron_affinity_eV": -1.75}, "film": {"formula": "HfS2", "space_group": "P-3m1", "lattice_lengths_A": [3.63, 3.63, 5.885], "face": "(0001)", "cells_in_the_ending": 1, "outer_planes_before_relaxing": "S, Hf at 1.4 Å, S at 2.9 Å", "on_the_relaxed_bare_face": "each element's outermost atom lies at a depth of 0.0 Å for S and 1.4 Å for Hf", "note": "The lattice lengths are the unstrained crystal's, and the bare levels the strained film's.", "hse06_gap_eV": 1.85, "r2scan_rvv10_gap_without_spin_orbit_coupling_eV": 1.33, "spin_orbit_coupling_included": true, "bare_ionisation_energy_eV": 6.85, "bare_electron_affinity_eV": 5.0}, "fit": "7 cells of HfS₂(0001) on 3 of Ba₃P₂O₈(0001), with [5-4-10] along [10-10], in 80.8 Å² and 201 atoms; the film is strained by +0.5% and +0.5% in the plane and −0.1% along its normal", "values": {"valence_offset_eV": -0.71, "conduction_offset_eV": -5.92, "work_of_separation_J_per_m2": 0.27, "shortest_distance_across_A": 3.2, "interface_dipole_eV": 0.83, "alignment": "staggered (type II), with the lower conduction edge in HfS₂ and the higher valence edge in Ba₃P₂O₈"}, "standard_errors": {}, "definitions": {"valence_offset_eV": "The film's valence edge less the substrate's.", "conduction_offset_eV": "The film's conduction edge less the substrate's.", "work_of_separation_J_per_m2": "The energy to part the interface into two relaxed slabs, with the film still strained.", "shortest_distance_across_A": "The shortest distance between an atom of the substrate and one of the film.", "interface_dipole_eV": "How far joining raises the film's levels against the substrate's, from where a common vacuum level puts them."}, "search": ["the learned potential PET-MAD, with D3's dispersion, relaxed 32 placings, and has a work of separation of 0.44 J/m² for this one", "Ba₃P₂O₈ ends, before relaxing and in one cell of its face, in Ba, O₃ at 0.5 Å, P at 1.1 Å, BaO₂ at 2.6 Å", "HfS₂ ends, before relaxing and in one cell of its face, in S, Hf at 1.4 Å, S at 2.9 Å"], "other_endings": [], "bonding": "shortest distance across 3.20 Å (S–Ba, the film's atom first); contacts within 1.17 times their covalent radii and 0.7 Å of both atoms' shortest: S–Ba 8.7 per nm² at 3.20–3.71 Å", "structure": {"cell_A": [[0.0, 9.656, 0.0], [-8.363, -4.828, 0.0], [0.0, 0.0, 56.0]], "symbols": "Ba O O O P O Ba O P O O O Ba Ba O O O P O Ba O P O O O Ba Ba O O O P O Ba O P O O O Ba Ba O O O P O Ba O P O O O Ba Ba O O O P O Ba O P O O O Ba Ba O O O P O Ba O P O O O Ba Ba O O O P O Ba O P O O O Ba Ba O O O P O Ba O P O O O Ba Ba O O O P O Ba O P O O O Ba S Hf S S Hf S S Hf S S Hf S S Hf S S Hf S S Hf S S Hf S S Hf S S Hf S S Hf S S Hf S S Hf S S Hf S S Hf S S Hf S S Hf S S Hf S S Hf S S Hf S S Hf S S Hf S S Hf S S Hf S S Hf S S Hf S S Hf S S Hf S", "substrate_atoms": 117, "positions_from_the_learned_potential_A": [[-2.79, 4.83, 6.78], [-1.53, 2.33, 7.22], [-4.04, 2.34, 7.22], [-2.8, 0.16, 7.21], [-2.79, 1.61, 7.75], [-2.79, 1.6, 9.3], [-5.57, 3.22, 9.25], [-2.79, 4.83, 9.31], [-8.36, 4.83, 10.85], [-4.05, 4.1, 11.37], [-7.1, 4.1, 11.37], [-5.58, 1.45, 11.37], [-2.79, 1.61, 11.91], [-5.58, 3.22, 13.64], [-4.32, 0.73, 14.18], [-1.26, 0.73, 14.18], [-2.79, 3.37, 14.18], [0.0, 0.0, 14.71], [-5.58, 0.0, 16.24], [-2.79, 1.61, 16.26], [-5.58, 3.22, 16.27], [-5.58, 3.22, 17.81], [-6.83, 2.49, 18.34], [-4.32, 2.49, 18.34], [-5.58, 4.67, 18.34], [-5.58, 0.0, 18.88], [-2.79, 1.61, 20.6], [-4.31, 3.95, 21.09], [-6.84, 3.95, 21.08], [-5.58, 1.76, 21.08], [-5.58, 3.22, 21.61], [-5.59, 3.22, 23.14], [-5.57, -0.03, 23.26], [-2.76, 1.58, 23.17], [-2.78, 1.6, 24.72], [-4.04, 0.88, 25.24], [-1.53, 0.88, 25.27], [-2.78, 3.06, 25.23], [-5.57, 3.22, 25.67], [-5.57, -0.0, 6.78], [-4.32, 7.16, 7.22], [-6.83, -2.49, 7.22], [-5.58, 4.99, 7.21], [-5.58, -3.22, 7.75], [-5.58, 6.43, 9.3], [-8.36, -1.61, 9.25], [-5.57, -0.0, 9.31], [-2.79, 4.83, 10.85], [-6.83, -0.73, 11.37], [-1.53, 4.1, 11.37], [-8.36, -3.37, 11.37], [-5.58, -3.22, 11.91], [-0.0, 3.22, 13.64], [-7.1, -4.1, 14.18], [-4.05, 5.56, 14.18], [-5.58, -1.45, 14.18], [-2.79, 4.83, 14.71], [-8.36, -4.83, 16.24], [-5.58, 6.44, 16.26], [-0.0, 3.22, 16.27], [-0.0, 3.22, 17.81], [-1.26, 2.49, 18.34], [-7.1, -2.34, 18.34], [-8.36, -0.15, 18.34], [-8.36, -4.83, 18.88], [-5.58, -3.22, 20.6], [-7.1, -0.88, 21.1], [-1.26, 3.95, 21.1], [-0.0, 1.76, 21.1], [-0.0, 3.22, 21.64], [-0.01, 3.22, 23.17], [-0.01, 0.01, 23.26], [-5.58, -3.17, 23.18], [-5.57, -3.21, 24.72], [-6.83, -3.94, 25.25], [-4.32, 5.71, 25.23], [-5.57, -1.77, 25.28], [-8.36, -1.61, 25.78], [-8.36, 4.83, 6.78], [-7.11, 2.33, 7.22], [-1.25, 7.17, 7.22], [-0.01, 4.99, 7.21], [-0.0, 6.44, 7.75], [-0.0, 6.43, 9.3], [-2.79, -1.61, 9.25], [-8.36, 4.83, 9.31], [-5.57, 0.0, 10.85], [-1.26, 8.93, 11.37], [-4.32, -0.73, 11.37], [-2.79, 6.28, 11.37], [-8.36, 1.61, 11.91], [-2.79, -1.61, 13.64], [-1.53, 5.56, 14.18], [-6.83, 0.73, 14.18], [-0.0, 8.2, 14.18], [-5.58, -0.0, 14.71], [-2.79, 4.83, 16.24], [-0.0, 6.44, 16.26], [-2.79, 8.05, 16.27], [-2.79, 8.05, 17.81], [-4.05, -2.34, 18.34], [-1.53, 7.32, 18.34], [-2.79, -0.15, 18.34], [-2.79, 4.83, 18.88], [-0.0, 6.44, 20.6], [-1.53, 8.77, 21.11], [-4.05, -0.88, 21.1], [-2.79, 6.59, 21.1], [-2.79, -1.61, 21.64], [-2.8, -1.61, 23.17], [-2.75, 4.84, 23.26], [-0.05, 6.42, 23.18], [-0.01, 6.43, 24.73], [-1.25, 5.71, 25.29], [-7.11, 0.89, 25.23], [-8.36, 3.06, 25.24], [-2.78, 8.05, 25.78], [-5.18, 1.09, 49.22], [-7.17, 1.78, 47.79], [-6.77, -0.29, 46.36], [-5.19, 1.09, 43.35], [-7.18, 1.78, 41.93], [-6.78, -0.29, 40.5], [-5.19, 1.09, 37.48], [-7.18, 1.78, 36.05], [-6.78, -0.29, 34.62], [-5.19, 1.08, 31.63], [-7.2, 1.76, 30.24], [-6.8, -0.29, 28.77], [-1.6, 1.78, 49.22], [-3.58, 2.47, 47.79], [-3.19, 0.4, 46.36], [-1.6, 1.78, 43.35], [-3.6, 2.47, 41.93], [-3.2, 0.4, 40.5], [-1.6, 1.78, 37.48], [-3.6, 2.47, 36.05], [-3.2, 0.4, 34.62], [-1.6, 1.76, 31.64], [-3.57, 2.46, 30.23], [-3.2, 0.4, 28.76], [-2.79, 7.99, 49.22], [-4.78, -0.98, 47.79], [-4.39, 6.61, 46.36], [-2.8, 7.99, 43.35], [-4.79, -0.98, 41.93], [-4.39, 6.61, 40.5], [-2.8, 7.99, 37.48], [-4.79, -0.98, 36.05], [-4.39, 6.61, 34.62], [-2.8, 7.98, 31.61], [-4.79, -0.98, 30.2], [-4.4, 6.6, 28.76], [-6.38, -2.36, 49.22], [-8.36, -1.67, 47.79], [-7.97, -3.74, 46.36], [-6.38, -2.36, 43.35], [-0.01, 3.16, 41.93], [-7.98, -3.74, 40.5], [-6.38, -2.36, 37.48], [-0.01, 3.16, 36.05], [-7.98, -3.74, 34.62], [-6.38, -2.35, 31.64], [-0.01, 3.15, 30.24], [-7.97, -3.73, 28.77], [-7.57, 3.85, 49.22], [-1.19, -0.29, 47.79], [-0.8, 7.3, 46.36], [-7.58, 3.85, 43.35], [-1.21, -0.29, 41.93], [-0.81, 7.3, 40.5], [-7.58, 3.85, 37.48], [-1.21, -0.29, 36.05], [-0.81, 7.3, 34.62], [-7.58, 3.85, 31.63], [-1.2, -0.3, 30.2], [-0.8, 7.29, 28.76], [-0.4, 5.23, 49.22], [-2.39, 5.92, 47.79], [-2.0, 3.85, 46.36], [-0.41, 5.23, 43.35], [-2.4, 5.92, 41.93], [-2.0, 3.85, 40.5], [-0.41, 5.23, 37.48], [-2.4, 5.92, 36.05], [-2.0, 3.85, 34.62], [-0.43, 5.23, 31.64], [-2.41, 5.91, 30.2], [-2.0, 3.83, 28.77], [-3.99, 4.54, 49.22], [-5.97, 5.23, 47.79], [-5.58, 3.16, 46.36], [-3.99, 4.54, 43.35], [-5.98, 5.23, 41.93], [-5.59, 3.16, 40.5], [-3.99, 4.54, 37.48], [-5.98, 5.23, 36.05], [-5.59, 3.16, 34.62], [-3.99, 4.54, 31.63], [-5.99, 5.25, 30.23], [-5.59, 3.15, 28.85]], "relaxed_positions_A": [[-2.79, 4.83, 6.78], [-1.53, 2.33, 7.22], [-4.04, 2.34, 7.22], [-2.8, 0.16, 7.21], [-2.79, 1.61, 7.75], [-2.79, 1.6, 9.3], [-5.57, 3.22, 9.25], [-2.79, 4.83, 9.31], [-8.36, 4.83, 10.85], [-4.05, 4.1, 11.37], [-7.1, 4.1, 11.37], [-5.58, 1.45, 11.37], [-2.79, 1.61, 11.91], [-5.58, 3.22, 13.64], [-4.32, 0.73, 14.18], [-1.26, 0.73, 14.18], [-2.79, 3.37, 14.18], [0.0, 0.0, 14.71], [-5.58, 0.0, 16.24], [-2.79, 1.61, 16.26], [-5.58, 3.22, 16.27], [-5.58, 3.22, 17.81], [-6.83, 2.49, 18.34], [-4.32, 2.49, 18.34], [-5.58, 4.67, 18.34], [-5.58, 0.0, 18.88], [-2.79, 1.61, 20.6], [-4.31, 3.95, 21.12], [-6.84, 3.95, 21.12], [-5.57, 1.76, 21.12], [-5.58, 3.22, 21.63], [-5.58, 3.22, 23.17], [-5.58, -0.02, 23.26], [-2.76, 1.59, 23.24], [-2.78, 1.6, 24.78], [-4.04, 0.88, 25.31], [-1.53, 0.88, 25.33], [-2.78, 3.06, 25.31], [-5.57, 3.22, 25.66], [-5.57, -0.0, 6.78], [-4.32, 7.16, 7.22], [-6.83, -2.49, 7.22], [-5.58, 4.99, 7.21], [-5.58, -3.22, 7.75], [-5.58, 6.43, 9.3], [-8.36, -1.61, 9.25], [-5.57, -0.0, 9.31], [-2.79, 4.83, 10.85], [-6.83, -0.73, 11.37], [-1.53, 4.1, 11.37], [-8.36, -3.37, 11.37], [-5.58, -3.22, 11.91], [0.0, 3.22, 13.64], [-7.1, -4.1, 14.18], [-4.05, 5.56, 14.18], [-5.58, -1.45, 14.18], [-2.79, 4.83, 14.71], [-8.36, -4.83, 16.24], [-5.58, 6.44, 16.26], [0.0, 3.22, 16.27], [0.0, 3.22, 17.81], [-1.26, 2.49, 18.34], [-7.1, -2.34, 18.34], [-8.36, -0.15, 18.34], [-8.36, -4.83, 18.88], [-5.58, -3.22, 20.6], [-7.1, -0.88, 21.15], [-1.26, 3.95, 21.14], [0.0, 1.76, 21.14], [-0.0, 3.22, 21.67], [-0.0, 3.22, 23.21], [-0.01, 0.01, 23.26], [-5.58, -3.19, 23.24], [-5.57, -3.21, 24.78], [-6.83, -3.94, 25.31], [-4.32, 5.72, 25.3], [-5.57, -1.76, 25.34], [-8.36, -1.61, 25.76], [-8.36, 4.83, 6.78], [-7.11, 2.33, 7.22], [-1.25, 7.17, 7.22], [-0.01, 4.99, 7.21], [-0.0, 6.44, 7.75], [-0.0, 6.43, 9.3], [-2.79, -1.61, 9.25], [-8.36, 4.83, 9.31], [-5.57, 0.0, 10.85], [-1.26, 8.93, 11.37], [-4.32, -0.73, 11.37], [-2.79, 6.28, 11.37], [-8.36, 1.61, 11.91], [-2.79, -1.61, 13.64], [-1.53, 5.56, 14.18], [-6.83, 0.73, 14.18], [0.0, 8.2, 14.18], [-5.58, 0.0, 14.71], [-2.79, 4.83, 16.24], [0.0, 6.44, 16.26], [-2.79, 8.05, 16.27], [-2.79, 8.05, 17.81], [-4.05, -2.34, 18.34], [-1.53, 7.32, 18.34], [-2.79, -0.15, 18.34], [-2.79, 4.83, 18.88], [0.0, 6.44, 20.6], [-1.52, 8.77, 21.15], [-4.05, -0.88, 21.15], [-2.79, 6.59, 21.15], [-2.79, -1.61, 21.67], [-2.79, -1.61, 23.21], [-2.77, 4.83, 23.26], [-0.03, 6.42, 23.24], [-0.01, 6.43, 24.78], [-1.26, 5.71, 25.34], [-7.11, 0.88, 25.31], [-8.37, 3.06, 25.31], [-2.79, 8.04, 25.77], [-5.18, 1.09, 49.25], [-7.17, 1.78, 47.82], [-6.77, -0.29, 46.39], [-5.19, 1.09, 43.38], [-7.18, 1.78, 41.96], [-6.78, -0.29, 40.53], [-5.19, 1.09, 37.51], [-7.18, 1.78, 36.08], [-6.78, -0.29, 34.65], [-5.19, 1.07, 31.65], [-7.2, 1.76, 30.25], [-6.79, -0.28, 28.78], [-1.6, 1.78, 49.25], [-3.58, 2.47, 47.82], [-3.19, 0.4, 46.39], [-1.6, 1.78, 43.38], [-3.6, 2.47, 41.96], [-3.2, 0.4, 40.53], [-1.6, 1.78, 37.51], [-3.6, 2.47, 36.08], [-3.2, 0.4, 34.65], [-1.59, 1.76, 31.65], [-3.58, 2.46, 30.25], [-3.2, 0.42, 28.77], [-2.79, 7.99, 49.25], [-4.78, -0.98, 47.82], [-4.39, 6.61, 46.39], [-2.8, 7.99, 43.38], [-4.79, -0.98, 41.96], [-4.39, 6.61, 40.53], [-2.8, 7.99, 37.51], [-4.79, -0.98, 36.08], [-4.39, 6.61, 34.65], [-2.8, 7.99, 31.62], [-4.79, -0.98, 30.19], [-4.41, 6.6, 28.76], [-6.38, -2.36, 49.25], [-8.36, -1.67, 47.82], [-7.97, -3.74, 46.39], [-6.38, -2.36, 43.38], [-0.01, 3.16, 41.96], [-7.98, -3.74, 40.53], [-6.38, -2.36, 37.51], [-0.01, 3.16, 36.08], [-7.98, -3.74, 34.65], [-6.38, -2.34, 31.65], [-0.01, 3.16, 30.22], [-7.97, -3.73, 28.78], [-7.57, 3.85, 49.25], [-1.19, -0.29, 47.82], [-0.8, 7.3, 46.39], [-7.58, 3.85, 43.38], [-1.21, -0.29, 41.96], [-0.81, 7.3, 40.53], [-7.58, 3.85, 37.51], [-1.21, -0.29, 36.08], [-0.81, 7.3, 34.65], [-7.59, 3.85, 31.65], [-1.21, -0.3, 30.19], [-0.8, 7.29, 28.76], [-0.4, 5.23, 49.25], [-2.39, 5.92, 47.82], [-2.0, 3.85, 46.39], [-0.41, 5.23, 43.38], [-2.4, 5.92, 41.96], [-2.0, 3.85, 40.53], [-0.41, 5.23, 37.51], [-2.4, 5.92, 36.08], [-2.0, 3.85, 34.65], [-0.43, 5.22, 31.65], [-2.41, 5.92, 30.19], [-2.01, 3.83, 28.78], [-3.99, 4.54, 49.25], [-5.97, 5.23, 47.82], [-5.58, 3.16, 46.39], [-3.99, 4.54, 43.38], [-5.98, 5.23, 41.96], [-5.59, 3.16, 40.53], [-3.99, 4.54, 37.51], [-5.98, 5.23, 36.08], [-5.59, 3.16, 34.65], [-3.98, 4.55, 31.65], [-5.99, 5.25, 30.25], [-5.59, 3.16, 28.86]], "largest_force_eV_per_A": 0.013}, "run_times": ["structure search with the learned potential PET-MAD and D3 (201 atoms): 370 s on 16 vCPUs (AMD EPYC).", "r²SCAN+rVV10 potentials and edges of a bulk crystal in our DFT code, 2 runs (3 to 13 atoms): 5 s each on 16 vCPUs (AMD EPYC).", "HSE06 band edges of a bulk crystal in our DFT code, 2 runs (3 to 13 atoms): 8 to 21 s each on 16 vCPUs (AMD EPYC, Intel Xeon).", "r²SCAN+rVV10 relaxation of a slab in our DFT code, 3 runs (84 to 201 atoms): 35 to 487 s each on 16 vCPUs (AMD EPYC).", "r²SCAN+rVV10 single point of a slab in our DFT code (201 atoms): 528 s on 60 vCPUs (AMD EPYC).", "r²SCAN+rVV10 single point of a slab in our DFT code, 2 runs (84 to 117 atoms): 102 to 136 s each on 16 vCPUs (AMD EPYC, Intel Xeon)."]}